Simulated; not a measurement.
{"series": "Core-level shifts of the host's atoms around a guest on a site of C next to an interstitial H in 4H-SiC", "what_changes": "the guest and the charge, and with them at times the shape or the kind of site", "about": "These values are gathered from the members' own records, and the series may have further members that aren't given here. A pair of members is compared in the methods that have both. The methods disagree on it if two put it in opposite orders, each by more than any stated margin, and it's otherwise too close to tell if one is within that margin. Signs are counted likewise. A percentage is null where the mean size is within the margin. Agreement between methods doesn't show that they're right.", "quantities": [{"quantity": "the Si 2p shift of the defect's own Si, or else of the one whose bonds it changes most, or if our count of bonds finds none, of the one within 5.5 Å that has the largest initial-state shift, against its own site in the perfect crystal (or, if it's on none, the mean of the sites), in eV", "methods_and_checks": ["Each is a ΔSCF shift in VASP, with a whole core hole, on r²SCAN's structure in a cell of 160 sites, and is positive for a higher binding energy. A small v is a vacancy. This method missed its lab check: r²SCAN's shifts of hosts' atoms were a mean 56% off those measured for the same bonds at surfaces, at interfaces and in films, mostly too large at charged defects and too small at neutral ones, and its shifts of guests were 89% off. That of Si–H in silicon had the wrong sign, and no metal's line was checked. In our tests on a few gas molecules, the frozen core of this PAW file for Si made Si 2p shifts about 10% larger than all-electron ΔSCF's in PySCF with bonds to F or Cl, and about 20% with bonds to O."], "members": [{"member": "B_C–H_i(0)", "note": "The Si is on or near a site of its own, 1.9 Å from the nearest part of the defect, and has 3 C at 1.88 to 1.91 Å and 1 B at 1.94 Å. The site of C that holds B is of kind 2 of 2, which has 4 Si at 1.89 Å in the perfect crystal.", "r²SCAN": -0.48, "HSE06": -0.48, "PBEsol": -0.45}, {"member": "Cl_C–H_i(+2)", "note": "The Si is on or near a site of its own, 1.5 Å from the nearest part of the defect, and has 1 H at 1.46 Å, 3 C at 1.84 to 1.85 Å, 1 Cl at 2.49 Å and 2 Si at 2.62 to 2.63 Å. The site of C that holds Cl is of kind 2 of 2, which has 4 Si at 1.89 Å in the perfect crystal.", "r²SCAN": 0.44, "HSE06": 0.44, "PBEsol": 0.41}, {"member": "Cl_C–H_i(0)", "note": "The Si is on or near a site of its own, 2.6 Å from the nearest part of the defect, and has 3 C at 1.85 Å and 3 Si at 2.48 to 2.50 Å. The site of C that holds Cl is of kind 1 of 2, which has 4 Si at 1.88 to 1.90 Å in the perfect crystal. Another Si's initial-state shift in r²SCAN is the other way, +1.00 eV against this one's -0.60.", "r²SCAN": -1.15, "HSE06": -1.23, "PBEsol": -0.96}, {"member": "N_C–H_i(0)", "note": "The Si is on or near a site of its own, 1.7 Å from the nearest part of the defect, and has 1 H at 1.66 Å, 3 C at 1.89 to 1.96 Å and 1 N at 1.93 Å. The site of C that holds N is of kind 2 of 2, which has 4 Si at 1.89 Å in the perfect crystal.", "r²SCAN": 0.44, "HSE06": 0.46, "PBEsol": 0.39}, {"member": "O_C–H_i(+1)", "note": "The Si is on or near a site of its own, 1.8 Å from the nearest part of the defect, and has 1 H at 1.77 Å, 3 C at 1.87 to 1.88 Å and 1 O at 1.97 Å. The site of C that holds O is of kind 1 of 2, which has 4 Si at 1.88 to 1.90 Å in the perfect crystal.", "r²SCAN": 1.36, "HSE06": 1.44, "PBEsol": 1.27}, {"member": "O_C–H_i(-1)", "note": "The Si is on or near a site of its own, 1.6 Å from the nearest part of the defect, and has 1 H at 1.63 Å, 1 O at 1.70 Å and 3 C at 1.86 to 1.94 Å. The site of C that holds O is of kind 2 of 2, which has 4 Si at 1.89 Å in the perfect crystal.", "r²SCAN": 0.03, "HSE06": 0.03, "PBEsol": -0.02}, {"member": "P_C–H_i(0)", "note": "The Si is on or near a site of its own, 1.5 Å from the nearest part of the defect, and has 1 H at 1.54 Å, 3 C at 1.87 to 1.88 Å and 1 P at 2.23 Å. The site of C that holds P is of kind 2 of 2, which has 4 Si at 1.89 Å in the perfect crystal.", "r²SCAN": -0.51, "HSE06": -0.51, "PBEsol": -0.51}, {"member": "S_C–H_i(+1)", "note": "The Si is on or near a site of its own, 1.5 Å from the nearest part of the defect, and has 1 H at 1.50 Å, 3 C at 1.86 Å and 1 S at 2.34 Å. The site of C that holds S is of kind 2 of 2, which has 4 Si at 1.89 Å in the perfect crystal.", "r²SCAN": 0.12, "HSE06": 0.13, "PBEsol": 0.09}], "agreement": {"margin": 0.1, "all methods": {"on_each_member's_sign": {"agree": 6, "disagree": 0, "too_close_to_tell": 2}, "on_each_pair's_order": {"agree": 25, "disagree": 0, "too_close_to_tell": 3}}, "HSE06 against r²SCAN": {"on_each_member's_sign": {"agree": 7, "disagree": 0, "too_close_to_tell": 1}, "on_each_pair's_order": {"agree": 25, "disagree": 0, "too_close_to_tell": 3}, "mean_difference": 0.00375, "mean_absolute_difference_as_percent_of_the_mean_size": 4.2, "mean_absolute_difference_in_changes_between_members_as_percent_of_their_mean_size": 5.0}, "PBEsol against r²SCAN": {"on_each_member's_sign": {"agree": 6, "disagree": 0, "too_close_to_tell": 2}, "on_each_pair's_order": {"agree": 25, "disagree": 0, "too_close_to_tell": 3}, "mean_difference": -0.00375, "mean_absolute_difference_as_percent_of_the_mean_size": 10.4, "mean_absolute_difference_in_changes_between_members_as_percent_of_their_mean_size": 10.0}}}, {"quantity": "the C 1s shift of any C that is bonded to H, or else of the defect's own C, or else of the one whose bonds it changes most, or if our count of bonds finds none, of the one within 5.5 Å that has the largest initial-state shift, against its own site in the perfect crystal (or, if it's on none, the mean of the sites), in eV", "methods_and_checks": ["Each is a ΔSCF shift in VASP, with a whole core hole, on r²SCAN's structure in a cell of 160 sites, and is positive for a higher binding energy. A small v is a vacancy. This method missed its lab check: r²SCAN's shifts of hosts' atoms were a mean 56% off those measured for the same bonds at surfaces, at interfaces and in films, mostly too large at charged defects and too small at neutral ones, and its shifts of guests were 89% off. That of Si–H in silicon had the wrong sign, and no metal's line was checked."], "members": [{"member": "B_C–H_i(0)", "note": "The C is on or near a site of its own, 3.1 Å from the nearest part of the defect, and has 4 Si at 1.87 to 1.89 Å. It was chosen for its initial-state shift. The site of C that holds B is of kind 2 of 2, which has 4 Si at 1.89 Å in the perfect crystal.", "r²SCAN": -0.08, "HSE06": -0.08, "PBEsol": -0.07}, {"member": "Cl_C–H_i(+2)", "note": "The C is on or near a site of its own, 3.2 Å from the nearest part of the defect, and has 4 Si at 1.83 to 1.90 Å. It was chosen for its initial-state shift. The site of C that holds Cl is of kind 2 of 2, which has 4 Si at 1.89 Å in the perfect crystal.", "r²SCAN": 1.01, "HSE06": 1.02, "PBEsol": 0.98}, {"member": "Cl_C–H_i(0)", "note": "The C is on or near a site of its own, 3.1 Å from the nearest part of the defect, and has 4 Si at 1.83 to 1.91 Å. It was chosen for its initial-state shift. The site of C that holds Cl is of kind 1 of 2, which has 4 Si at 1.88 to 1.90 Å in the perfect crystal. Another C's initial-state shift in r²SCAN is the other way, -0.24 eV against this one's +0.42.", "r²SCAN": 0.4, "HSE06": 0.42, "PBEsol": 0.35}, {"member": "N_C–H_i(0)", "note": "The C is on or near a site of its own, 3.1 Å from the nearest part of the defect, and has 4 Si at 1.89 to 1.90 Å. It was chosen for its initial-state shift. The site of C that holds N is of kind 2 of 2, which has 4 Si at 1.89 Å in the perfect crystal. Another C's initial-state shift in r²SCAN is the other way, -0.18 eV against this one's +0.18.", "r²SCAN": 0.17, "HSE06": 0.18, "PBEsol": 0.16}, {"member": "O_C–H_i(+1)", "note": "The C is on or near a site of its own, 3.1 Å from the nearest part of the defect, and has 4 Si at 1.88 to 1.93 Å. It was chosen for its initial-state shift. The site of C that holds O is of kind 1 of 2, which has 4 Si at 1.88 to 1.90 Å in the perfect crystal.", "r²SCAN": 0.69, "HSE06": 0.69, "PBEsol": 0.65}, {"member": "O_C–H_i(-1)", "note": "The C is on or near a site of its own, 2.3 Å from the nearest part of the defect, and has 4 Si at 1.84 to 1.89 Å. It was chosen for its initial-state shift. The site of C that holds O is of kind 2 of 2, which has 4 Si at 1.89 Å in the perfect crystal.", "r²SCAN": -0.69, "HSE06": -0.7, "PBEsol": -0.63}, {"member": "P_C–H_i(0)", "note": "The C is on or near a site of its own, 2.3 Å from the nearest part of the defect, and has 4 Si at 1.86 to 1.89 Å. It was chosen for its initial-state shift. The site of C that holds P is of kind 2 of 2, which has 4 Si at 1.89 Å in the perfect crystal.", "r²SCAN": -0.37, "HSE06": -0.37, "PBEsol": -0.33}, {"member": "S_C–H_i(+1)", "note": "The C is on or near a site of its own, 3.1 Å from the nearest part of the defect, and has 4 Si at 1.85 to 1.90 Å. It was chosen for its initial-state shift. The site of C that holds S is of kind 2 of 2, which has 4 Si at 1.89 Å in the perfect crystal.", "r²SCAN": 0.57, "HSE06": 0.57, "PBEsol": 0.55}], "agreement": {"margin": 0.1, "all methods": {"on_each_member's_sign": {"agree": 7, "disagree": 0, "too_close_to_tell": 1}, "on_each_pair's_order": {"agree": 27, "disagree": 0, "too_close_to_tell": 1}}, "HSE06 against r²SCAN": {"on_each_member's_sign": {"agree": 7, "disagree": 0, "too_close_to_tell": 1}, "on_each_pair's_order": {"agree": 28, "disagree": 0}, "mean_difference": 0.00375, "mean_absolute_difference_as_percent_of_the_mean_size": 1.3, "mean_absolute_difference_in_changes_between_members_as_percent_of_their_mean_size": 1.5}, "PBEsol against r²SCAN": {"on_each_member's_sign": {"agree": 7, "disagree": 0, "too_close_to_tell": 1}, "on_each_pair's_order": {"agree": 27, "disagree": 0, "too_close_to_tell": 1}, "mean_difference": -0.005, "mean_absolute_difference_as_percent_of_the_mean_size": 6.5, "mean_absolute_difference_in_changes_between_members_as_percent_of_their_mean_size": 6.7}}}]}